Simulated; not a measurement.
{"material": "I4/mcm V₅Si₃(110) on R-3m SmSI(0001)", "family": "metals on semiconductors and insulators", "design": {"substrate": "SmSI", "film": "V5Si3", "fit": 1}, "method": "One abrupt interface between two stoichiometric slabs in vacuum, at 0 K, with the film strained to the substrate. Indices are on the axes of each space group's standard setting. Each crystal was relaxed beforehand in r²SCAN+rVV10 in VASP. The learned potential PET-MAD ranked its faces and endings, and with D3 chose the arrangement, and but for magnetic metals and some other magnets set the film's thinning and inner displacements and each slab's far face, which DFT holds as they are. r²SCAN+rVV10 in our DFT code (PAW, 480 eV, dipole correction) relaxed up to 6 Å on each side of the interface, and the same atoms of each slab alone, for up to three pairs of endings. The values are those of the pair with the highest work of separation less the cost of its two cuts, which is the potential's less what the bare slabs gain in DFT. Band edges are those of the unstrained bulk crystals in HSE06, plus any spin–orbit shift from r²SCAN in VASP, lined up by the atoms' potentials in each slab's middle, and followed to the interface along any field there.", "check_against_measurements": {"summary": "The barriers were compared with published measurements on 249 pairs, whatever face was measured and with a pair's two barriers related by its measured gap, and were 0.45 eV off for electrons and 0.53 for holes (root mean square), with the largest misses on wide gaps. Their differences between two substrates under one metal beat predicting none, though for electrons only narrowly without the gaps of over 5 eV, but those between two metals on one substrate didn't: they were 0.44 eV off against 0.38, though 70% of those measured at 0.2 eV or more had the right sign. The works were compared with those of 62 pairs, mostly from liquid drops on ceramics or glass and then raised by 28% (the median by which the solid metals' calculated surface energies exceed their liquids' measured surface tensions), and were 0.76 J/m² too high on average, most of all on nitrides, SiC and diamond, and their differences were worse than predicting none (1.04 against 0.54 J/m²). The dipole is unchecked. Where two metals' barriers were calculated to differ by 0.65 eV or more, the measured difference was typically a third of that, so a ranking of metals is the calculation's, and may not hold in real contacts. The 25 electron barriers that were calculated at 0.6 eV or less, with 1.5 eV or more for holes, were 0.5 eV too low on average. About a fifth of the library was added after this comparison: most of its magnets, ordered alloys and semimetals, every crystal of over 24 atoms, and those with Pr, Nd or a noble gas. Eleven electron barriers with those metals, seven of them Cr's, were then 0.77 eV off, or 0.43 without Cr on BN, which was 2.2 eV too low. Three more were stopped unfinished.", "properties": {"electron barrier": {"bar": "missed, with an error in a change of substrate of 0.63 eV, against a bar of 0.40 and 1.31 for predicting no change", "least_change_taken_as_resolved": "0.65 eV"}, "hole barrier": {"bar": "missed, with an error in a change of substrate of 0.80 eV, against a bar of 0.40 and 1.71 for predicting no change", "least_change_taken_as_resolved": "0.8 eV"}}, "failed": {"a barrier's change between two metals on one substrate": "an error of 0.44 eV, against a bar of 0.40 and 0.38 for predicting no change", "work of separation": "an error in a change of 1.04 J/m², against a bar of 0.45 and 0.54 for predicting no change"}}, "known_limit": "Against measurements of liquid metals on crystals with a gap, this method's works of separation did worse than predicting no change. They are those of ideal, clean faces, and can be many times the measured ones, above all on diamond, SiC and nitrides. Where our DFT code holds a lanthanide's 4f shell in the core, it uses pslibrary's PAW files with an added f projector. That projector was set by agreement with VASP, so a repeat in VASP isn't wholly independent.", "warnings": ["The 4f electrons of Sm are held in the core, as for a trivalent atom, by pslibrary's PAW files with an added f projector that was set by agreement with VASP.", "Nothing tests how far the two crystals would react in time, or whether this interface could be grown. Other faces, endings or oxygen contents can give very different values."], "substrate": {"formula": "SmSI", "space_group": "R-3m", "lattice_lengths_A": [4.557, 4.557, 32.732], "face": "(0001)", "cells_in_the_ending": 1, "outer_planes_before_relaxing": "I, Sm at 2.0 Å, S at 2.8 Å", "on_the_relaxed_bare_face": "each element's outermost atom lies at a depth of 0.0 Å for I, 2.0 Å for Sm and 2.8 Å for S", "hse06_gap_eV": 3.18, "r2scan_rvv10_gap_without_spin_orbit_coupling_eV": 2.68, "spin_orbit_coupling_included": true, "bare_ionisation_energy_eV": 6.58, "bare_electron_affinity_eV": 3.41}, "film": {"formula": "V5Si3", "space_group": "I4/mcm", "lattice_lengths_A": [9.34, 9.34, 4.69], "face": "(110)", "cells_in_the_ending": 1, "outer_planes_before_relaxing": "V₂Si, V₂ at 1.0 Å, V₂Si₂ at 2.3 Å", "on_the_relaxed_bare_face": "each element's outermost atom lies at a depth of 0.0 Å for Si and 0.1 Å for V", "note": "The lattice lengths are the unstrained crystal's, and the bare levels the strained film's.", "bare_work_function_eV": 4.3}, "fit": "3 cells of V₅Si₃(110) on 5 of SmSI(0001), with [001] along [1-210], in 89.9 Å² and 156 atoms; the film is strained by −0.4% and −2.9% in the plane and +1.1% along its normal", "values": {"electron_barrier_eV": 0.43, "hole_barrier_eV": 2.75, "work_of_separation_J_per_m2": 0.4, "shortest_distance_across_A": 2.89, "interface_dipole_eV": 0.47}, "standard_errors": {}, "definitions": {"electron_barrier_eV": "The substrate's conduction edge less the Fermi level.", "hole_barrier_eV": "The Fermi level less the substrate's valence edge.", "work_of_separation_J_per_m2": "The energy to part the interface into two relaxed slabs, with the film still strained.", "shortest_distance_across_A": "The shortest distance between an atom of the substrate and one of the film.", "interface_dipole_eV": "How far joining raises the film's levels against the substrate's, from where a common vacuum level puts them."}, "search": ["the learned potential PET-MAD, with D3's dispersion, relaxed 30 placings of 3 pairs of endings, and has a work of separation of 0.59 J/m² for this one", "SmSI ends, before relaxing and in one cell of its face, in I, Sm at 2.0 Å, S at 2.8 Å", "V₅Si₃ ends, before relaxing and in one cell of its face, in V₂Si, V₂ at 1.0 Å, V₂Si₂ at 2.3 Å", "the potential has no spin, and was given Y in place of Sm"], "other_endings": ["in the same DFT with V₅Si₃ ending in Si₂, V₂Si at 1.0 Å, V₂ at 2.0 Å, which ranks 0.17 J/m² behind: electron barrier 1.10 eV, hole barrier 2.07 eV, dipole +0.25 eV and work of separation 0.21 J/m², with a bare work function of 4.76 eV for V₅Si₃ and Si–I nearest across (its joined cell's furthest atom, of Si, moved 0.12 Å)", "in the same DFT with V₅Si₃ ending in Si, V₂Si at 1.0 Å, V₂ at 2.0 Å (the cut goes through a plane of Si₂, and leaves it partly filled, with Si), which ranks 0.22 J/m² behind: electron barrier 0.79 eV, hole barrier 2.39 eV, dipole +0.68 eV and work of separation 0.25 J/m², with a bare work function of 4.87 eV for V₅Si₃ and Si–I nearest across (its joined cell's furthest atom, of Si, moved 0.23 Å)"], "bonding": "shortest distance across 2.89 Å (V–I, the film's atom first); contacts within 1.17 times their covalent radii and 0.7 Å of both atoms' shortest: V–I 6.7 per nm² at 2.89–2.98 Å", "structure": {"cell_A": [[4.557, 0.0, 0.0], [-2.278, 19.731, 0.0], [0.0, 0.0, 48.0]], "symbols": "I Sm S S Sm I I Sm S S Sm I I Sm S S Sm I I Sm S S Sm I I Sm S S Sm I I Sm S S Sm I I Sm S S Sm I I Sm S S Sm I I Sm S S Sm I I Sm S S Sm I Si Si V V Si V V V V Si Si V V Si V V Si Si V V Si V V V V Si Si V V Si V V Si Si V V Si V V V V Si Si V V Si V V Si Si V V Si V V V V Si Si V V Si V V Si Si V V Si V V V V Si Si V V Si V V Si Si V V Si V V V V Si Si V V Si V V", "substrate_atoms": 60, "positions_from_the_learned_potential_A": [[2.28, 3.95, 7.39], [-0.0, 2.63, 9.33], [2.28, 1.32, 10.05], [-0.0, 2.63, 12.06], [2.28, 1.32, 12.82], [0.0, 0.0, 14.82], [-0.0, 2.63, 18.14], [2.28, 1.32, 20.14], [0.0, 0.0, 20.9], [2.16, 1.34, 23.0], [2.34, 3.99, 23.59], [-0.29, 2.67, 25.74], [-0.0, 7.89, 7.39], [2.28, 6.58, 9.33], [0.0, 5.26, 10.05], [2.28, 6.58, 12.06], [-0.0, 5.26, 12.82], [2.28, 3.95, 14.82], [2.28, 6.58, 18.14], [-0.0, 5.26, 20.14], [2.28, 3.95, 20.9], [0.08, 5.27, 22.97], [0.19, 7.91, 23.54], [2.72, 6.75, 25.59], [2.28, 11.84, 7.39], [-0.0, 10.52, 9.33], [2.28, 9.21, 10.05], [-0.0, 10.52, 12.06], [2.28, 9.21, 12.82], [0.0, 7.89, 14.82], [-0.0, 10.52, 18.14], [2.28, 9.21, 20.14], [0.0, 7.89, 20.9], [2.45, 9.24, 22.92], [2.25, 11.85, 23.57], [0.49, 10.3, 25.63], [-0.0, 15.79, 7.39], [2.28, 14.47, 9.33], [0.0, 13.15, 10.05], [2.28, 14.47, 12.06], [-0.0, 13.15, 12.82], [2.28, 11.84, 14.82], [2.28, 14.47, 18.14], [-0.0, 13.15, 20.14], [2.28, 11.84, 20.9], [-0.05, 13.14, 22.98], [-0.1, 15.75, 23.58], [1.94, 14.41, 25.73], [-0.0, 0.0, 7.39], [-0.0, 18.42, 9.33], [2.28, 17.1, 10.05], [-0.0, 18.42, 12.06], [2.28, 17.1, 12.82], [0.0, 15.78, 14.82], [-0.0, 18.42, 18.14], [2.28, 17.1, 20.14], [0.0, 15.78, 20.9], [2.17, 17.1, 23.02], [4.43, 0.04, 23.56], [-0.41, 18.5, 25.68], [0.21, 1.93, 40.61], [2.49, 1.94, 40.61], [1.35, 3.9, 39.53], [1.35, 6.55, 39.53], [3.62, 5.22, 39.59], [3.63, 7.53, 38.59], [3.63, 2.91, 38.59], [2.5, 5.22, 37.27], [0.19, 5.22, 37.27], [1.35, 3.03, 37.24], [1.35, 7.42, 37.24], [3.63, 2.92, 35.9], [3.63, 7.53, 35.9], [3.63, 5.22, 35.03], [1.35, 6.54, 34.94], [1.35, 3.9, 34.93], [2.49, 1.93, 33.92], [0.21, 1.94, 33.92], [3.62, 3.91, 32.93], [3.61, 6.55, 32.91], [1.34, 5.23, 32.82], [1.33, 7.55, 31.91], [1.34, 2.9, 31.94], [0.2, 5.22, 30.61], [2.44, 5.21, 30.58], [3.61, 3.04, 30.62], [3.59, 7.4, 30.56], [1.34, 2.93, 29.38], [1.29, 7.43, 29.34], [1.27, 5.16, 28.31], [3.53, 6.4, 28.31], [3.6, 3.86, 28.33], [0.21, 15.08, 40.61], [2.49, 15.09, 40.61], [1.35, 17.05, 39.53], [1.35, 19.7, 39.53], [-0.93, 18.38, 39.59], [1.35, 0.96, 38.59], [-0.93, 16.07, 38.59], [-2.06, 18.38, 37.27], [0.19, 18.38, 37.27], [1.35, 16.18, 37.24], [3.63, 0.84, 37.24], [-0.93, 16.07, 35.9], [1.35, 0.96, 35.9], [-0.93, 18.38, 35.03], [1.35, 19.7, 34.94], [1.35, 17.06, 34.93], [2.49, 15.09, 33.92], [0.21, 15.09, 33.92], [-0.91, 17.06, 32.94], [-0.92, 19.7, 32.94], [1.36, 18.38, 32.84], [3.65, 0.96, 31.94], [1.37, 16.07, 31.94], [0.28, 18.38, 30.62], [-2.03, 18.38, 30.66], [-0.88, 16.21, 30.62], [1.39, 0.81, 30.62], [1.4, 16.12, 29.37], [3.67, 0.9, 29.38], [1.48, 18.38, 28.39], [-0.83, 19.62, 28.36], [-0.83, 17.14, 28.35], [2.49, 8.51, 40.61], [0.21, 8.52, 40.61], [-0.93, 10.48, 39.53], [-0.93, 13.12, 39.53], [1.35, 11.8, 39.59], [1.35, 14.11, 38.59], [1.35, 9.49, 38.59], [0.22, 11.8, 37.27], [2.47, 11.8, 37.27], [-0.93, 9.6, 37.24], [-0.93, 14.0, 37.24], [1.35, 9.49, 35.9], [1.35, 14.11, 35.9], [1.35, 11.8, 35.03], [-0.93, 13.12, 34.94], [-0.93, 10.48, 34.93], [0.21, 8.51, 33.92], [2.49, 8.51, 33.92], [1.34, 10.48, 32.91], [1.34, 13.12, 32.93], [-0.94, 11.8, 32.83], [-0.94, 14.12, 31.94], [-0.95, 9.48, 31.91], [2.48, 11.8, 30.61], [0.16, 11.82, 30.59], [1.31, 9.62, 30.56], [1.33, 13.98, 30.62], [-0.98, 9.59, 29.34], [-0.94, 14.1, 29.38], [-0.99, 11.87, 28.31], [1.34, 13.17, 28.33], [1.28, 10.63, 28.32]], "relaxed_positions_A": [[2.28, 3.95, 7.39], [-0.0, 2.63, 9.33], [2.28, 1.32, 10.05], [0.0, 2.63, 12.06], [2.28, 1.32, 12.82], [0.0, 0.0, 14.82], [0.0, 2.63, 18.14], [2.28, 1.32, 20.14], [0.0, 0.0, 20.9], [2.15, 1.34, 23.02], [2.32, 3.98, 23.71], [-0.14, 2.66, 25.83], [-0.0, 7.89, 7.39], [2.28, 6.58, 9.33], [0.0, 5.26, 10.05], [2.28, 6.58, 12.06], [0.0, 5.26, 12.82], [2.28, 3.95, 14.82], [2.28, 6.58, 18.14], [0.0, 5.26, 20.14], [2.28, 3.95, 20.9], [0.05, 5.26, 22.98], [0.18, 7.9, 23.63], [2.6, 6.73, 25.67], [2.28, 11.84, 7.39], [-0.0, 10.52, 9.33], [2.28, 9.21, 10.05], [0.0, 10.52, 12.06], [2.28, 9.21, 12.82], [0.0, 7.89, 14.82], [0.0, 10.52, 18.14], [2.28, 9.21, 20.14], [0.0, 7.89, 20.9], [2.45, 9.24, 22.93], [2.3, 11.84, 23.69], [0.32, 10.34, 25.69], [-0.0, 15.79, 7.39], [2.28, 14.47, 9.33], [0.0, 13.15, 10.05], [2.28, 14.47, 12.06], [0.0, 13.15, 12.82], [2.28, 11.84, 14.82], [2.28, 14.47, 18.14], [0.0, 13.15, 20.14], [2.28, 11.84, 20.9], [0.02, 13.14, 23.01], [-0.09, 15.76, 23.68], [2.06, 14.47, 25.85], [-0.0, 0.0, 7.39], [-0.0, 18.42, 9.33], [2.28, 17.1, 10.05], [0.0, 18.42, 12.06], [2.28, 17.1, 12.82], [0.0, 15.78, 14.82], [0.0, 18.42, 18.14], [2.28, 17.1, 20.14], [0.0, 15.78, 20.9], [2.18, 17.08, 23.03], [4.41, 0.01, 23.65], [-0.38, 18.47, 25.76], [0.21, 1.93, 40.68], [2.48, 1.94, 40.68], [1.35, 3.9, 39.6], [1.35, 6.55, 39.6], [3.62, 5.22, 39.66], [3.63, 7.54, 38.66], [3.63, 2.92, 38.66], [2.5, 5.22, 37.34], [0.19, 5.23, 37.34], [1.35, 3.03, 37.31], [1.35, 7.42, 37.31], [3.63, 2.92, 35.97], [3.62, 7.53, 35.97], [3.63, 5.23, 35.1], [1.34, 6.55, 35.01], [1.35, 3.91, 35.01], [2.49, 1.94, 34.0], [0.21, 1.94, 34.0], [3.62, 3.9, 33.01], [3.61, 6.56, 32.99], [1.34, 5.23, 32.9], [1.33, 7.53, 31.98], [1.34, 2.92, 31.99], [0.2, 5.22, 30.7], [2.45, 5.22, 30.68], [3.61, 3.05, 30.67], [3.6, 7.4, 30.65], [1.34, 2.95, 29.44], [1.3, 7.46, 29.41], [1.29, 5.19, 28.41], [3.56, 6.45, 28.41], [3.64, 3.87, 28.4], [0.21, 15.09, 40.68], [2.48, 15.09, 40.68], [1.35, 17.06, 39.6], [1.35, 19.7, 39.6], [-0.93, 18.38, 39.66], [1.35, 0.96, 38.66], [-0.93, 16.07, 38.66], [-2.06, 18.38, 37.34], [0.19, 18.38, 37.34], [1.35, 16.18, 37.31], [3.62, 0.85, 37.31], [-0.93, 16.07, 35.97], [1.35, 0.96, 35.97], [-0.93, 18.38, 35.1], [1.34, 19.7, 35.01], [1.35, 17.06, 35.01], [2.49, 15.09, 34.0], [0.21, 15.09, 34.0], [-0.92, 17.05, 33.01], [-0.92, 19.71, 33.01], [1.37, 18.38, 32.92], [3.64, 0.95, 31.99], [1.36, 16.08, 31.99], [0.26, 18.38, 30.71], [-2.04, 18.38, 30.73], [-0.9, 16.22, 30.66], [1.38, 0.81, 30.67], [1.39, 16.11, 29.41], [3.67, 0.92, 29.42], [1.44, 18.38, 28.48], [-0.86, 19.59, 28.41], [-0.87, 17.18, 28.4], [2.48, 8.51, 40.68], [0.21, 8.52, 40.68], [-0.93, 10.48, 39.6], [-0.93, 13.13, 39.6], [1.34, 11.8, 39.66], [1.35, 14.11, 38.66], [1.35, 9.49, 38.66], [0.22, 11.8, 37.34], [2.47, 11.8, 37.34], [-0.93, 9.61, 37.31], [-0.93, 14.0, 37.31], [1.35, 9.49, 35.97], [1.35, 14.11, 35.97], [1.35, 11.8, 35.1], [-0.93, 13.12, 35.01], [-0.93, 10.48, 35.01], [0.21, 8.51, 34.0], [2.49, 8.51, 34.0], [1.34, 10.47, 33.0], [1.34, 13.13, 33.0], [-0.94, 11.8, 32.9], [-0.94, 14.11, 31.99], [-0.94, 9.5, 31.98], [2.48, 11.81, 30.69], [0.17, 11.81, 30.68], [1.32, 9.63, 30.65], [1.33, 13.98, 30.67], [-0.98, 9.57, 29.41], [-0.94, 14.08, 29.44], [-0.98, 11.84, 28.41], [1.36, 13.15, 28.4], [1.28, 10.58, 28.41]], "largest_force_eV_per_A": 0.075}, "run_times": ["structure search with the learned potential PET-MAD and D3 (156 atoms): 219 s on 16 vCPUs (AMD EPYC).", "r²SCAN+rVV10 potentials and edges of a bulk crystal in our DFT code (6 atoms): 8 s on 16 vCPUs (AMD EPYC).", "HSE06 band edges of a bulk crystal in our DFT code (6 atoms): 45 s on 16 vCPUs (AMD EPYC).", "r²SCAN+rVV10 relaxation of a slab in our DFT code, 7 runs (60 to 156 atoms): 121 to 2,806 s each on 16 vCPUs (Intel Xeon).", "r²SCAN+rVV10 single point of a slab in our DFT code, 3 runs (156 atoms): 230 to 456 s each on 60 vCPUs (AMD EPYC, Intel Xeon).", "r²SCAN+rVV10 single point of a slab in our DFT code, 4 runs (60 to 96 atoms): 118 to 248 s each on 16 vCPUs (Intel Xeon)."]}